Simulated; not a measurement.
{"film": "amorphous In–Hf oxide (In:Hf = 5:1)", "defect": "an oxygen vacancy", "series": "Oxygen vacancies in amorphous In–Hf oxide (In:Hf = 5:1), from site to site", "method": "Plane-wave PAW DFT in our DFT code, at the one k-point (¼, ¼, ¼) and at the film's own fixed lattice. r²SCAN found the structures, with the middle of a smooth cutoff at 330 eV in the searches and then at 540 eV. HSE06, DD-PBE0 and HISS are single points at those structures, at 510 eV. DD-PBE0 has 1/ε∞ = 0.243 of exact exchange, by the film's calculated ε∞, and HISS is a double range-separated hybrid. An even number of electrons was relaxed without spin, and then tested for a lower magnetic state in r²SCAN, but in the hybrids only at saddles with a narrow gap. \"HSE06, relaxed\" is no single point, but has each structure converged again in HSE06. At each charge DFT relaxed starting structures about the site, and for a full shell that stayed there a learned potential proposed more. The lowest form at the site was taken, which needn't be the lowest in the cell. Where hops were searched, it then settled, step by step, into any lower minimum that it reaches with its electrons kept, either over less than 0.2 eV or, if that minimum is no hop away, by a way no higher than its lowest hop. Values are for the settled form unless they say otherwise. A vacancy lies at that O site of the perfect film which is left over when all O are matched to those by the least movement, so it can move while trapped electrons stay on some of the same metals. An ionised one often settles at another site, and its main level then includes that move. Annealing, which wasn't done, would let an ionised one find lower sites and the glass close up further about it, and so raise its levels. Where no other start held two electrons, some moved metals or an O by 1 to 3 Å to make room for them, and how fast such a form arises is unknown. A hop moves an O or H by over 1.5 Å to another site, or changes what an H is bonded to. It keeps any trapped electrons at every minimum and saddle on its way, and in r²SCAN has a barrier back of at least 0.15 eV. Its barrier is r²SCAN's highest saddle over the start, with no zero-point energy or correction for images. Where it has several, those within 0.1 eV of that one were tested too, and some lower ones, as where its prefactor is large. Its rate adds the waiting time over any of them that lengthens the wait by a quarter or more in some method. An untested one may still be the slowest. A rate is along that one way, and counts no time in any minimum but the start. A hop's end may fall further. A single hop may be undone, so these aren't the activation energies of diffusion. Climbing-image nudged elastic bands (NEBs) ran towards the likeliest neighbouring minima. A saddle was sought at each hump, and any that converged was relaxed down both sides, until saddles, or NEBs with no hump, joined the two ends, or a few rounds had run. The lowest hops found are given, with each sort of end in turn. Rates are from harmonic transition-state theory with quantum modes and no thermal expansion, times Skodje and Truhlar's tunnelling factor for a parabolic barrier. A prefactor is one saddle's rate divided by exp(−barrier/kT), so it includes the zero-point energy, which the barrier leaves out. Every method's rate has r²SCAN's prefactor, in which any other mode within 15 cm⁻¹ of zero counts as 15. The modes are the whole cell's, at the lower cutoff. Structures and charges are r²SCAN's. A metal counts as bonded to O and to H within 2.65 and 2.45 Å for In and 2.75 and 2.45 Å for Hf. A bond to O is broken or made if it passes that by 0.15 Å on both sides. Coordinates are in Å from the O, the vacant site, the H or the middle of two H.", "film's_making": "The film is modelled by 6 cubic and periodic cells of 155 atoms, with no surface and no hydrogen of their own. They're fully oxidised (In at +3, Hf at +4), so no cation dopes them, and they have no carriers. A learned potential cooled each from a melt, at 30 K/ps from 1,900 to 700 K, at no pressure. Its cations began mixed at random, and cells so small can't show whether they would separate. 5 more of this film's cells were dropped for beginning to crystallise. r²SCAN relaxed the cells to zero pressure, though a cube keeps a shear stress, mostly of 1 to 2 GPa, and aged them: it put a vacancy (neutral, and +2) or a proton at each O, or a hydride beside each metal atom, relaxed, undid that and relaxed again, and kept forms that were over 0.04 eV lower with no O–O or metal–metal bond. A wider search can still find lower ones. A sputtered or ALD film isn't made so, and its structure may differ.", "known_errors": "A random sample of defects was repeated, across some tens of amorphous oxides of In or Sn with various other cations. At the same structures, 55 r²SCAN barriers differed in VASP by 0.04 eV (root mean square; 5% of their mean). Against the RPA at the same structures, 227 barriers differed by 14% of their mean in r²SCAN, 8% in HSE06, 7% in DD-PBE0 and 18% in HISS (root mean squares). On average r²SCAN's were 7% lower, and HISS's 7% higher. The following tests are of the same methods in amorphous In–Ga–Zn oxides, and not in this film. At 34 sites r²SCAN's search was repeated with twice the effort and another seed. Of their 50 lowest barriers, 37 stayed within 0.05 eV. The rest moved by a median of 24%, and three several-fold, mostly as the defect began in another form. At the full cutoff and with opposite finite differences, 12 hops' r²SCAN prefactors moved by 0.08 of a decade (root mean square; 20%), but the harmonic approximation itself wasn't tested. Converged again in cells eight times as large, in r²SCAN at the lower cutoff, 61 barriers moved by 0.10 eV (root mean square; 12% of their mean), and most where the defect rearranges the film widely. Nine more had saddles whose filled level lay over r²SCAN's conduction edge or within 0.3 eV of it, and at least four of those ionised. Even with their electrons kept at the defect, the nine fell by 25% on average (17% in HSE06 at those structures), and two by over 75%. ", "lab_check": "Nothing that this method gives for defects in this film has been checked against measurements. Against six measured amorphous oxides with Sn or Mg, HSE06's gaps were on average 31% too narrow, and HISS's and DD-PBE0's 12 and 15% off (root mean squares). What follows is of the same method in oxides of In, Ga and Zn alone. We found no measured barrier or rate that is known to be this defect's, so these values are unchecked. Models of films' anneals and transistors' drift that were built on like calculations have missed their tests against measurements.", "cell": {"atoms": "In50 Hf10 O95", "side_Å": 12.62, "film's_density_g/cm³": 7.47}, "site": "cell 2, site 136 (In4), an O that was chosen at random, apart from its cell's others", "charges": [{"charge": "+2", "start": {"vacant_O_site_in_the_perfect_film,_which_isn't_the_chosen_one": {"its_metals_(and_how_many_O_each_has)": "In at 2.10 Å (5 O), In at 2.20 Å (5 O), Hf at 2.21 Å (7 O), In at 2.30 Å (6 O)", "Bader_charge_e": -1.31, "electron's_potential_energy_over_the_mean_at_O_eV": 0.25}}, "search": "24 relaxations at neighbouring places, 46 NEBs and 53 saddles", "hops": [{"hop": "the vacancy moves", "saddles_on_the_way": 1, "film's_change": {"furthest_move": "O by 2.11 Å", "move_over_0.5_Å": "9 O", "bonds_broken": "5 In–O and 1 Hf–O", "bonds_made": "7 In–O and 2 Hf–O"}, "saddle": {"its_unstable_mode_moves_most": "O", "moving_O's_metals": "In at 2.03 Å (4 O), In at 2.08 Å (5 O), Hf at 2.61 Å (7 O)", "atoms_within_3.5_Å_of_the_moving_O_xyz": "O 0.00 0.00 0.00; In 1.53 -1.01 0.89; In 0.06 1.99 -0.62; O -2.29 -0.95 -0.66; Hf -2.32 0.31 1.14; In -0.80 -1.02 -2.35; O -2.04 1.93 -0.14; O -1.62 -1.58 2.00; O 1.69 1.91 -1.93; O 0.60 3.06 1.11; O -1.39 1.58 2.56; O 1.24 -1.56 -2.72; O 3.21 -0.97 -0.39; O 1.35 -1.06 2.94; O 1.42 -3.08 0.55; O -1.68 0.84 -2.90", "imaginary_wavenumber_cm⁻¹": 93}, "end": {"metals_about_the_emptied_site": "In3Hf"}, "end_over_the_start_eV": {"r²SCAN": 0.01, "HSE06": 0.18, "DD-PBE0": 0.17, "HISS": 0.41, "HSE06, relaxed": 0.18}, "barrier_eV": {"r²SCAN": 0.38, "HSE06": 0.5, "DD-PBE0": 0.48, "HISS": 0.7, "HSE06, relaxed": 0.5}, "barrier's_range_across_methods": {"eV": 0.32, "percent_of_their_mean": 61}, "zero-point_change_eV": -0.08, "rates": {"100 °C": {"prefactor_THz": 420.0, "log10_of_the_rate_per_second": {"r²SCAN": 9.4, "HSE06": 7.9, "DD-PBE0": 8.1, "HISS": 5.2, "HSE06, relaxed": 7.8}, "range_in_decades": 4.3}, "250 °C": {"prefactor_THz": 330.0, "log10_of_the_rate_per_second": {"r²SCAN": 10.8, "HSE06": 9.7, "DD-PBE0": 9.9, "HISS": 7.8, "HSE06, relaxed": 9.7}, "range_in_decades": 3.0}, "400 °C": {"prefactor_THz": 290.0, "log10_of_the_rate_per_second": {"r²SCAN": 11.6, "HSE06": 10.7, "DD-PBE0": 10.9, "HISS": 9.2, "HSE06, relaxed": 10.7}, "range_in_decades": 2.4}}}, {"hop": "the vacancy moves", "saddles_on_the_way": 1, "film's_change": {"furthest_move": "O by 2.52 Å", "move_over_0.5_Å": "4 O", "bonds_broken": "4 In–O and 1 Hf–O", "bonds_made": "6 In–O and 1 Hf–O"}, "saddle": {"its_unstable_mode_moves_most": "O", "moving_O's_metals": "In at 2.00 Å (4 O), In at 2.08 Å (5 O)", "atoms_within_3.5_Å_of_the_moving_O_xyz": "O 0.00 0.00 0.00; In -0.21 -1.86 0.73; In -0.91 0.28 -1.85; O 2.52 0.91 1.18; O -2.46 1.35 -0.86; In -2.77 0.04 0.96; O -0.84 -1.83 -2.19; O 0.17 3.06 0.21; O 0.96 0.14 -2.93; O -2.20 -1.93 1.15; In 2.16 1.53 -1.81; O 1.43 -2.23 1.85; In 1.34 2.43 1.77; O -2.02 1.66 2.03; Hf 3.01 -1.06 1.17", "imaginary_wavenumber_cm⁻¹": 103}, "end": {"metals_about_the_emptied_site": "In2Hf"}, "end_over_the_start_eV": {"r²SCAN": 0.41, "HSE06": 0.45, "DD-PBE0": 0.45, "HISS": 0.55, "HSE06, relaxed": 0.44}, "barrier_eV": {"r²SCAN": 0.83, "HSE06": 0.86, "DD-PBE0": 0.86, "HISS": 0.98, "HSE06, relaxed": 0.87}, "barrier's_range_across_methods": {"eV": 0.15, "percent_of_their_mean": 17}, "zero-point_change_eV": -0.01, "rates": {"100 °C": {"prefactor_THz": 2.4, "log10_of_the_rate_per_second": {"r²SCAN": 1.2, "HSE06": 0.7, "DD-PBE0": 0.7, "HISS": -0.8, "HSE06, relaxed": 0.7}, "range_in_decades": 2.0}, "250 °C": {"prefactor_THz": 2.4, "log10_of_the_rate_per_second": {"r²SCAN": 4.4, "HSE06": 4.0, "DD-PBE0": 4.0, "HISS": 3.0, "HSE06, relaxed": 4.0}, "range_in_decades": 1.4}, "400 °C": {"prefactor_THz": 2.4, "log10_of_the_rate_per_second": {"r²SCAN": 6.1, "HSE06": 5.9, "DD-PBE0": 5.9, "HISS": 5.1, "HSE06, relaxed": 5.9}, "range_in_decades": 1.1}}}, {"hop": "the vacancy moves", "saddles_on_the_way": 1, "film's_change": {"furthest_move": "O by 2.32 Å", "move_over_0.5_Å": "3 O and 1 In", "bonds_broken": "8 In–O", "bonds_made": "7 In–O and 1 Hf–O"}, "saddle": {"its_unstable_mode_moves_most": "O", "moving_O's_metals": "In at 2.11 Å (6 O), In at 2.20 Å (6 O), In at 2.20 Å (6 O)", "atoms_within_3.5_Å_of_the_moving_O_xyz": "O 0.00 0.00 0.00; In -0.76 -0.04 -1.96; In 1.66 1.43 0.19; In -0.11 -0.32 2.18; O 1.90 0.06 1.92; In -1.99 1.73 0.72; In 0.76 -2.62 -0.39; O -2.27 -0.32 1.64; O -2.68 0.30 -0.96; O -0.26 2.90 0.26; O 2.81 0.05 -0.89; O -0.08 -2.04 -2.21; O 0.57 -2.68 1.63; O 1.01 0.30 -3.08; O -0.57 1.73 2.86", "imaginary_wavenumber_cm⁻¹": 130}, "end": {"metals_about_the_emptied_site": "In4"}, "end_over_the_start_eV": {"r²SCAN": 0.12, "HSE06": 0.18, "DD-PBE0": 0.17, "HISS": 0.31, "HSE06, relaxed": 0.21}, "barrier_eV": {"r²SCAN": 0.88, "HSE06": 1.1, "DD-PBE0": 1.08, "HISS": 1.4, "HSE06, relaxed": 1.09}, "barrier's_range_across_methods": {"eV": 0.52, "percent_of_their_mean": 47}, "zero-point_change_eV": -0.1, "rates": {"100 °C": {"prefactor_THz": 600.0, "log10_of_the_rate_per_second": {"r²SCAN": 2.9, "HSE06": 0.0, "DD-PBE0": 0.2, "HISS": -4.1, "HSE06, relaxed": 0.1}, "range_in_decades": 7.0}, "250 °C": {"prefactor_THz": 430.0, "log10_of_the_rate_per_second": {"r²SCAN": 6.2, "HSE06": 4.1, "DD-PBE0": 4.2, "HISS": 1.2, "HSE06, relaxed": 4.2}, "range_in_decades": 5.0}, "400 °C": {"prefactor_THz": 370.0, "log10_of_the_rate_per_second": {"r²SCAN": 8.0, "HSE06": 6.4, "DD-PBE0": 6.5, "HISS": 4.1, "HSE06, relaxed": 6.4}, "range_in_decades": 3.9}}}]}, {"charge": "0", "start": {"vacant_O_site_in_the_perfect_film": {"its_metals_(and_how_many_O_each_has)": "In at 2.12 Å (5 O), In at 2.13 Å (5 O), In at 2.27 Å (6 O), In at 2.36 Å (6 O)", "Bader_charge_e": -1.29, "electron's_potential_energy_over_the_mean_at_O_eV": -0.42}, "trapped_electrons": {"of_the_highest_filled_level": "In with 4 O has 18% (and gains 0.57 e), In with 4 O has 16% (and gains 0.53 e)", "closest_of_those_metals": "In–In at 3.08 Å, against 3.77 in the perfect film"}}, "search": "15 relaxations at neighbouring places, 10 NEBs and 10 saddles", "ionising": "It can give electrons to the conduction band. In r²SCAN the lowest such way found has its top 0.92 eV over the start. That is only an upper bound, and has no rate, since the band lies well over its true edge at this k-point. That way is lower than any hop that was found at this charge, so in r²SCAN it would probably ionise first.", "hops": [{"hop": "the vacancy moves", "saddles_on_the_way": 1, "film's_change": {"furthest_move": "O by 3.71 Å", "move_over_0.5_Å": "1 O", "bonds_broken": "3 In–O", "bonds_made": "4 In–O"}, "saddle": {"its_unstable_mode_moves_most": "O", "moving_O's_metals": "In at 2.16 Å (5 O), In at 2.29 Å (6 O), In at 2.36 Å (5 O)", "atoms_within_3.5_Å_of_the_moving_O_xyz": "O 0.00 0.00 0.00; In 1.63 0.49 1.33; In -0.72 0.75 -2.04; In -1.29 -0.75 1.83; O -2.77 0.35 0.76; In -1.70 2.16 0.98; O -0.99 2.60 -1.05; O -2.09 -0.86 -2.00; O 3.07 0.28 -0.25; O 1.64 1.22 -2.39; O -1.40 -2.70 0.83; In 2.41 -0.74 -2.01; O 1.89 2.52 0.73; In -1.40 -2.74 -1.36", "imaginary_wavenumber_cm⁻¹": 107}, "end": {"trapped_electrons": {"of_the_highest_filled_level": "In with 4 O has 23% (and gains 0.63 e), In with 5 O has 14% (and gains 0.38 e)", "closest_of_those_metals": "In–In at 3.08 Å, against 3.40 in the perfect film"}, "metals_about_the_emptied_site": "In3"}, "end_over_the_start_eV": {"r²SCAN": -0.21, "HSE06": -0.1, "DD-PBE0": -0.1, "HISS": -0.04, "HSE06, relaxed": -0.09}, "barrier_eV": {"r²SCAN": 1.21, "HSE06": 1.47, "DD-PBE0": 1.48, "HISS": 1.9, "HSE06, relaxed": 1.5}, "barrier's_range_across_methods": {"eV": 0.69, "percent_of_their_mean": 45}, "zero-point_change_eV": -0.1, "rates": {"100 °C": {"prefactor_THz": 1500.0, "log10_of_the_rate_per_second": {"HSE06": -4.7, "DD-PBE0": -4.9, "HISS": -10.5, "HSE06, relaxed": -5.0}, "range_in_decades": 5.8}, "250 °C": {"prefactor_THz": 1000.0, "log10_of_the_rate_per_second": {"HSE06": 0.8, "DD-PBE0": 0.7, "HISS": -3.3, "HSE06, relaxed": 0.6}, "range_in_decades": 4.1}, "400 °C": {"prefactor_THz": 880.0, "log10_of_the_rate_per_second": {"HSE06": 3.9, "DD-PBE0": 3.8, "HISS": 0.7, "HSE06, relaxed": 3.8}, "range_in_decades": 3.2}}, "notes": ["At the saddle, in r²SCAN, the highest filled level lies over the conduction edge or within 0.3 eV of it, so in a larger cell the band may take its electrons."]}], "notes": ["The search went on past any minimum in which its electrons stayed on the same two metals, or in the same lone pair of a Sn, Sb or Ge, and counted that as its own site."]}], "note_on_the_runs": "A run of rough relaxations has up to four, with the time of all and the steps of the longest.", "run_times": ["rough r²SCAN relaxations of a search, in our DFT code, 12 runs (154 atoms): 118 to 3,224 s each on 4 vCPUs (AMD EPYC, Intel Xeon).", "rough r²SCAN bands, with their saddles and descents, in our DFT code, 56 runs (154 atoms): 270 to 5,151 s each on 4 vCPUs (AMD EPYC, AMD EPYC 9755, Intel Xeon).", "r²SCAN saddle search and single point, in our DFT code, 5 runs (154 atoms): 772 to 2,129 s each on 8 vCPUs (Intel Xeon).", "single points in HSE06, DD-PBE0, HISS, with the search for lower states, in our DFT code, 8 runs (154 atoms): 41 to 115 s each on one H100.", "HSE06 saddle search and single point, in our DFT code, 4 runs (154 atoms): 30 to 49 s each on one H100.", "r²SCAN relaxation and single point, in our DFT code, 4 runs (154 atoms): 408 to 1,235 s each on 8 vCPUs (AMD EPYC 9755, Intel Xeon).", "HSE06 relaxation and single point, in our DFT code, 4 runs (154 atoms): 23 to 43 s each on one H100.", "the whole cell's rough r²SCAN force constants, by finite differences, in our DFT code, 6 runs (154 atoms): 161 to 170 s each on one H100."]}